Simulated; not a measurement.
{"formula": "SrSO4", "space_group": "P2_1/c", "property": "lattice thermal conductivity", "of": {"temperature_K": 300}, "method": {"name": "the phonons' Boltzmann equation with three-phonon, four-phonon and isotope scattering, and wave-like tunnelling between branches, on forces from r²SCAN", "program": "The DFT code, and phono3py 4.13, with our own scripts for the force constants, the four-phonon rates and the isotopes' scattering", "known_error": "In our test of r²SCAN near 300 K on 44 crystals that are bonded in three dimensions, it lay typically 13% above single crystals' measured values and 50% above polycrystals', and one in ten was off by a factor of 2. Our first tests had four-phonon rates from the quartic constants alone. With this record's method, on r²SCAN's or r²SCAN+rVV10's forces from the DFT code, 68 crystals' conductivities near 300 K lay a median of 12% above their measured values, and missed them by a factor of 1.3 on average. Most of those have no molecular ion."}, "notes": ["The crystal is taken as perfectly ordered, and any mixing of its elements on one kind of site, as in a solid solution, would usually lower the conductivity, and greatly if their masses differ widely.", "The conductivity is a mean over directions, for the perfect lattice as it is at 0 K, whether or not that survives to this temperature.", "The force constants were fitted to the forces in 70 randomly displaced supercells, with Born charges found by perturbation theory with r²SCAN.", "The strongest bonds set the cubic forces' share, which says little of a loosely held atom.", "The carriers' medians are weighted by the heat that each mode carries, and that of the free path needn't be the product of the other two. These medians follow whichever modes still carry the heat, so more scattering can raise them.", "Branches are counted from the lowest at each wavevector.", "The phonons' mesh has 245 wavevectors, and a listed mode's share of the heat is that of all its equivalent wavevectors together. The modes nearest Γ also stand for the longer waves that the mesh misses, so their shares, and those of the lowest frequencies, depend on the mesh.", "Tunnelling between branches is in the conductivity, and is left out of the shares of the heat and of the medians.", "An element's sites are numbered in the order in which the structure lists them.", "Wavevectors q are in the reciprocal axes of the conventional cell.", "The remaining notes are on the crystal's structure and ground state.", "The gap in r²SCAN is typically 20 to 30% too narrow, by our tests."], "structure": {"cell": {"a": 6.6, "b": 7.17, "c": 8.452, "beta": 127.11}, "sites": [["Sr", "4e", 0.179, 0.1614, 0.2797], ["S", "4e", 0.3062, 0.6658, 0.1943], ["O", "4e", 0.1272, 0.6732, 0.6246], ["O", "4e", 0.2059, 0.5151, 0.2484], ["O", "4e", 0.3179, 0.6107, 0.0311], ["O", "4e", 0.4338, 0.2168, 0.1355]], "relaxed_in": "r²SCAN", "starting_structure": "a guess, made by putting other elements into another crystal's structure, and relaxing or resizing it with learned potentials"}, "values": {"conductivity_W_per_m_K": 2.0, "conductivity_by_axis_W_per_m_K": {"a": 2.4, "b": 1.8, "c": 2.1}, "principal_conductivities_W_per_m_K": [1.6, 1.8, 2.4], "isotopically_pure_conductivity_W_per_m_K": 2.0, "conductivity_in_100_nm_grains_W_per_m_K": 1.7, "conductivity_by_axis_within_one_100_nm_grain_W_per_m_K": {"a": 2.1, "b": 1.6, "c": 1.9}, "frequency_below_which_heat_is_carried_in_100_nm_grains_cm-1": {"50%": 66, "90%": 166}, "percent_of_heat_by_the_lowest_three_branches_in_100_nm_grains": 59, "lattice_thermal_diffusivity_mm2_per_s": 0.94, "isochoric_heat_capacity_MJ_per_m3_K": 2.09, "heat_carriers": {"median_free_path_nm": 8.9, "median_speed_km_per_s": 2.5, "median_lifetime_ps": 3.2, "percent_of_heat_capacity_that_carries_half_the_heat": 1.3}, "frequency_below_which_heat_is_carried_cm-1": {"50%": 59, "90%": 158}, "percent_of_heat_by_frequency_cm-1": {"0 to 25": 7, "25 to 50": 28, "50 to 75": 27, "75 to 100": 13, "100 to 125": 7, "125 to 150": 6, "150 to 175": 4, "175 to 200": 2, "200 to 225": 1, "over 225": 4}, "percent_of_heat_by_branch": {"1": 24, "2": 20, "3": 20, "4": 5, "5": 2, "6": 2, "7 to 72": 26}, "modes_that_carry_the_most_heat": [{"branch": 3, "at": "q = (1/7, 1/7, 0)", "equivalent_wavevectors": 4, "frequency_cm-1": 55, "speed_km_per_s": 4.9, "lifetime_ps": 6.2, "percent_of_heat": 3.0}, {"branch": 3, "at": "q = (1/7, 1/7, −1/5)", "equivalent_wavevectors": 4, "frequency_cm-1": 59, "speed_km_per_s": 5.0, "lifetime_ps": 5.7, "percent_of_heat": 2.9}, {"branch": 3, "at": "q = (1/7, 0, −1/5)", "equivalent_wavevectors": 2, "frequency_cm-1": 48, "speed_km_per_s": 5.5, "lifetime_ps": 7.5, "percent_of_heat": 2.8}, {"branch": 3, "at": "q = (0, 1/7, 0)", "equivalent_wavevectors": 2, "frequency_cm-1": 38, "speed_km_per_s": 5.6, "lifetime_ps": 8.1, "percent_of_heat": 2.3}, {"branch": 3, "at": "q = (1/7, 0, 0)", "equivalent_wavevectors": 2, "frequency_cm-1": 47, "speed_km_per_s": 5.5, "lifetime_ps": 5.8, "percent_of_heat": 2.2}, {"branch": 1, "at": "q = (0, 1/7, 0)", "equivalent_wavevectors": 2, "frequency_cm-1": 17, "speed_km_per_s": 2.5, "lifetime_ps": 36, "percent_of_heat": 2.0}, {"branch": 2, "at": "q = (0, 1/7, 0)", "equivalent_wavevectors": 2, "frequency_cm-1": 20, "speed_km_per_s": 3.0, "lifetime_ps": 24, "percent_of_heat": 1.9}, {"branch": 1, "at": "q = (0, 1/7, 1/5)", "equivalent_wavevectors": 4, "frequency_cm-1": 29, "speed_km_per_s": 2.4, "lifetime_ps": 15, "percent_of_heat": 1.8}], "heat_capacity_weighted_anharmonic_linewidth_percent_of_frequency": 2.2, "cubic_forces_at_classical_thermal_displacements_percent_of_harmonic": 13, "four_phonon_percent_of_heat_carrying_phonons_scattering": 10, "tunnelling_percent_of_conductivity": 17}, "measured": ["Measured on SrSO4 (celestite, Pnma): thermal conductivity 1.88 W/(m K) (single crystal, 273 K, crystal orientation unknown)."], "ground_state": {"method": "r²SCAN", "program": "dft", "energy_above_hull_meV_per_atom": 0, "magnetic_order": "none"}, "notes_on_the_results": {"notes": ["The isotopes' scattering is by Tamura's formula, with each atom's density of modes from our own sum over 13,888 wavevectors, in place of phono3py's widths.", "The four-phonon rates are our own sum of the golden rule. Beside the quartic constants, their amplitude has the cubic ones in second order, which cancel much of the quartic term where stiff bonds swing.", "Resonances, which the three-phonon rates already count, are subtracted from the four-phonon ones, and a rate that then falls below zero is set to zero.", "The direction of the lowest principal value lies 15° from the normal to a and b.", "The conductivity would be 11% higher without four-phonon scattering, and unchanged in the relaxation-time approximation.", "Our own correction for the longest sound waves, which phono3py's mesh samples poorly, gives 12% of the conductivity.", "The grains' walls are taken to scatter every phonon. The conductivity in grains includes 0.33 W/(m K) of tunnelling, which was calculated again with the walls' scattering added to the modes' widths. The values by axis within one grain include tunnelling.", "Tunnelling isn't calculated again for the mean values without four-phonon scattering and with one isotope of each element, but is held at 0.33 W/(m K).", "By the fitted force constants, the lowest optical mode at Γ is 79 cm⁻¹, with 56% of its kinetic energy on Sr and 35% on O (11% on O4); and the lowest mode of the waves that double the cell, at q = (0, 0, 1/2), is 51 cm⁻¹, with 57% of its kinetic energy on Sr, 31% on O (11% on O3) and 12% on S. A mode can be low because its atoms are heavy, so these shares needn't show which atom is held most loosely.", "A separate calculation of its harmonic spectrum, by frozen waves, found no imaginary mode at its own wavevectors."]}, "run_times": {"this_property": ["Drawing of randomly displaced supercells: 2 s on 4 vCPUs (AMD EPYC).", "r²SCAN single point, 74 runs: from 6 s (72 atoms, 4 k-points) to 51 s (120 atoms, 2×2×2 k-mesh) on 16 vCPUs, summing to 23 min.", "r²SCAN DFPT permittivity and Born charges with their ground state (24 atoms, 36 k-points, further k-points of its own for the field's response): 18 s on 16 vCPUs (Intel Xeon).", "phono3py and our own script, phonon Boltzmann transport with three-phonon scattering and randomly sampled four-phonon processes, after a fit of force constants to given forces (24 atoms, 245 three-phonon q-points): 15 min on 16 vCPUs (AMD EPYC).", "Together these used 10 vCPU-hours."]}}